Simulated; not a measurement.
{"series": "Au clusters on bare wurtzite ZnO(10-10)", "what_changes": "the number of atoms", "about": "These values are gathered from the members' own records, and the series may have further members that aren't given here. A pair of members is compared in the methods that have both. The methods disagree on it if two put it in opposite orders, each by more than any stated margin, and it's otherwise too close to tell if one is within that margin. Signs are counted likewise. A percentage is null where the mean size is within the margin. Agreement between methods doesn't show that they're right.", "quantities": [{"quantity": "heaped less flat, for the whole cluster (positive if flat is lower), in eV", "methods_and_checks": ["Slab DFT in our DFT code, on the lowest flat and heaped clusters that a search with learned potentials and DFT found. Each semilocal method relaxed those, and any hybrid's or VASP's values are single points. A positive binding is a gain. One that breaks or much stretches a bond of the slab counts as reacted, and is used only where no other was found, or where most clusters react. A cluster is heaped if an atom sits on top of others, or stands over 1.2 Å above one and clearly further from the slab, so an upright one counts. Any other is called flat, and can be tilted, puckered or even three-dimensional. Either may be a saddle. This method missed our own marks against measurements. In r²SCAN+rVV10, dimers' binding on metals had a median error of 47% (0.09 eV; always guessing the measured median gives 34%), too strong in 6 of 14, with the right sign in 10 of 11 changes over 0.1 eV. Lone atoms' binding, nearly all on metals, had a median error of 26% (0.53 eV; always guessing the measured median gives 15%), too strong in 21 of 26, with the right sign in 48 of 62 changes over 0.1 eV. Whether the flat cluster of six is the lower gave the observed wetting in 50 of 59 pairs, and wrongly said 'wets' in 9 and 'does not wet' in 0, while guessing that metals alone are wetted gets 50. No nitride, silica or passivated face was among these. The search can miss a form's lowest cluster, and the slab, its mesh or a sheet's cell can be too small. A search of twice the effort from another seed, on 25 random pairs whose surface mostly stays intact, ended over 0.1 eV lower for 8 of 129 structures and as much higher for 1 (by at most 1.2 eV, or 11% of that one's binding against free atoms). It found 6 forms that the first hadn't, and missed 3. With a denser mesh (and a metal one layer thicker) or a wider sheet, the binding per atom of 12 clusters of four against free atoms moved by at most 0.09 eV (2%). Heaped less flat moved by at most 0.11 eV (10% of its mean size), but for one case whose new search missed the lowest heap, by 2.0 eV."], "members": [{"member": "2 atoms", "r²SCAN+rVV10": 0.91, "PBEsol": 0.78, "rev-vdW-DF2": 0.73, "HSE06+D3(BJ)": 0.73}, {"member": "3 atoms", "note": "Its flat form's atoms differ in height by 1.0 Å, so that form isn't a level layer.", "r²SCAN+rVV10": 0.27, "PBEsol": 0.05, "rev-vdW-DF2": 0.15}, {"member": "4 atoms", "note": "Its own record lists doubts.", "r²SCAN+rVV10": 0.24, "PBEsol": 0.12, "rev-vdW-DF2": 0.08, "HSE06+D3(BJ)": 0.13}, {"member": "5 atoms", "note": "Its own record lists doubts.", "r²SCAN+rVV10": 0.1, "PBEsol": 0.09, "rev-vdW-DF2": 0.03}, {"member": "6 atoms", "note": "Its own record lists doubts.", "r²SCAN+rVV10": -0.1, "PBEsol": -0.28, "rev-vdW-DF2": -0.12, "HSE06+D3(BJ)": -0.2}], "agreement": {"margin": 0.05, "all methods": {"on_each_member's_sign": {"agree": 3, "disagree": 0, "too_close_to_tell": 2}, "on_each_pair's_order": {"agree": 7, "disagree": 1, "too_close_to_tell": 2}}, "PBEsol against r²SCAN+rVV10": {"on_each_member's_sign": {"agree": 4, "disagree": 0, "too_close_to_tell": 1}, "on_each_pair's_order": {"agree": 7, "disagree": 0, "too_close_to_tell": 3}, "mean_difference": -0.132, "mean_absolute_difference_as_percent_of_the_mean_size": 40.7, "mean_absolute_difference_in_changes_between_members_as_percent_of_their_mean_size": 21.9}, "rev-vdW-DF2 against r²SCAN+rVV10": {"on_each_member's_sign": {"agree": 4, "disagree": 0, "too_close_to_tell": 1}, "on_each_pair's_order": {"agree": 8, "disagree": 0, "too_close_to_tell": 2}, "mean_difference": -0.11, "mean_absolute_difference_as_percent_of_the_mean_size": 34.0, "mean_absolute_difference_in_changes_between_members_as_percent_of_their_mean_size": 18.7}, "HSE06+D3(BJ) against r²SCAN+rVV10": {"on_each_member's_sign": {"agree": 3, "disagree": 0}, "on_each_pair's_order": {"agree": 3, "disagree": 0}, "mean_difference": -0.13, "mean_absolute_difference_as_percent_of_the_mean_size": 31.2, "mean_absolute_difference_in_changes_between_members_as_percent_of_their_mean_size": 7.9}}}, {"quantity": "binding of the last atom, against a lone adatom, in eV", "methods_and_checks": ["Slab DFT in our DFT code, on the lowest flat and heaped clusters that a search with learned potentials and DFT found. Each semilocal method relaxed those, and any hybrid's or VASP's values are single points. A positive binding is a gain. One that breaks or much stretches a bond of the slab counts as reacted, and is used only where no other was found, or where most clusters react. A cluster is heaped if an atom sits on top of others, or stands over 1.2 Å above one and clearly further from the slab, so an upright one counts. Any other is called flat, and can be tilted, puckered or even three-dimensional. Either may be a saddle. This method missed our own marks against measurements. In r²SCAN+rVV10, dimers' binding on metals had a median error of 47% (0.09 eV; always guessing the measured median gives 34%), too strong in 6 of 14, with the right sign in 10 of 11 changes over 0.1 eV. Lone atoms' binding, nearly all on metals, had a median error of 26% (0.53 eV; always guessing the measured median gives 15%), too strong in 21 of 26, with the right sign in 48 of 62 changes over 0.1 eV. Whether the flat cluster of six is the lower gave the observed wetting in 50 of 59 pairs, and wrongly said 'wets' in 9 and 'does not wet' in 0, while guessing that metals alone are wetted gets 50. No nitride, silica or passivated face was among these. The search can miss a form's lowest cluster, and the slab, its mesh or a sheet's cell can be too small. A search of twice the effort from another seed, on 25 random pairs whose surface mostly stays intact, ended over 0.1 eV lower for 8 of 129 structures and as much higher for 1 (by at most 1.2 eV, or 11% of that one's binding against free atoms). It found 6 forms that the first hadn't, and missed 3. With a denser mesh (and a metal one layer thicker) or a wider sheet, the binding per atom of 12 clusters of four against free atoms moved by at most 0.09 eV (2%). Heaped less flat moved by at most 0.11 eV (10% of its mean size), but for one case whose new search missed the lowest heap, by 2.0 eV."], "members": [{"member": "2 atoms", "r²SCAN+rVV10": 1.77, "PBEsol": 1.98, "rev-vdW-DF2": 1.75, "HSE06+D3(BJ)": 1.82}, {"member": "3 atoms", "note": "Its flat form's atoms differ in height by 1.0 Å, so that form isn't a level layer.", "r²SCAN+rVV10": 0.52, "PBEsol": 0.52, "rev-vdW-DF2": 0.45}, {"member": "4 atoms", "note": "Its own record lists doubts.", "r²SCAN+rVV10": 1.83, "PBEsol": 2.09, "rev-vdW-DF2": 1.76}, {"member": "5 atoms", "note": "Its own record lists doubts.", "r²SCAN+rVV10": 0.79, "PBEsol": 0.99, "rev-vdW-DF2": 0.75}, {"member": "6 atoms", "note": "Its own record lists doubts.", "r²SCAN+rVV10": 1.75, "PBEsol": 1.89, "rev-vdW-DF2": 1.71}], "agreement": {"margin": 0.05, "all methods": {"on_each_member's_sign": {"agree": 5, "disagree": 0}, "on_each_pair's_order": {"agree": 7, "disagree": 0, "too_close_to_tell": 3}}, "PBEsol against r²SCAN+rVV10": {"on_each_member's_sign": {"agree": 5, "disagree": 0}, "on_each_pair's_order": {"agree": 9, "disagree": 0, "too_close_to_tell": 1}, "mean_difference": 0.162, "mean_absolute_difference_as_percent_of_the_mean_size": 12.2, "mean_absolute_difference_in_changes_between_members_as_percent_of_their_mean_size": 16.4}, "rev-vdW-DF2 against r²SCAN+rVV10": {"on_each_member's_sign": {"agree": 5, "disagree": 0}, "on_each_pair's_order": {"agree": 7, "disagree": 0, "too_close_to_tell": 3}, "mean_difference": -0.048, "mean_absolute_difference_as_percent_of_the_mean_size": 3.6, "mean_absolute_difference_in_changes_between_members_as_percent_of_their_mean_size": 3.6}}}, {"quantity": "energy per atom over the bulk metal, in eV", "methods_and_checks": ["Slab DFT in our DFT code, on the lowest flat and heaped clusters that a search with learned potentials and DFT found. Each semilocal method relaxed those, and any hybrid's or VASP's values are single points. A positive binding is a gain. One that breaks or much stretches a bond of the slab counts as reacted, and is used only where no other was found, or where most clusters react. A cluster is heaped if an atom sits on top of others, or stands over 1.2 Å above one and clearly further from the slab, so an upright one counts. Any other is called flat, and can be tilted, puckered or even three-dimensional. Either may be a saddle. This method missed our own marks against measurements. In r²SCAN+rVV10, dimers' binding on metals had a median error of 47% (0.09 eV; always guessing the measured median gives 34%), too strong in 6 of 14, with the right sign in 10 of 11 changes over 0.1 eV. Lone atoms' binding, nearly all on metals, had a median error of 26% (0.53 eV; always guessing the measured median gives 15%), too strong in 21 of 26, with the right sign in 48 of 62 changes over 0.1 eV. Whether the flat cluster of six is the lower gave the observed wetting in 50 of 59 pairs, and wrongly said 'wets' in 9 and 'does not wet' in 0, while guessing that metals alone are wetted gets 50. No nitride, silica or passivated face was among these. The search can miss a form's lowest cluster, and the slab, its mesh or a sheet's cell can be too small. A search of twice the effort from another seed, on 25 random pairs whose surface mostly stays intact, ended over 0.1 eV lower for 8 of 129 structures and as much higher for 1 (by at most 1.2 eV, or 11% of that one's binding against free atoms). It found 6 forms that the first hadn't, and missed 3. With a denser mesh (and a metal one layer thicker) or a wider sheet, the binding per atom of 12 clusters of four against free atoms moved by at most 0.09 eV (2%). Heaped less flat moved by at most 0.11 eV (10% of its mean size), but for one case whose new search missed the lowest heap, by 2.0 eV."], "members": [{"member": "2 atoms", "r²SCAN+rVV10": 1.17, "PBEsol": 1.21, "rev-vdW-DF2": 1.02}, {"member": "3 atoms", "note": "Its flat form's atoms differ in height by 1.0 Å, so that form isn't a level layer.", "r²SCAN+rVV10": 1.29, "PBEsol": 1.37, "rev-vdW-DF2": 1.16}, {"member": "4 atoms", "note": "Its own record lists doubts.", "r²SCAN+rVV10": 1.02, "PBEsol": 1.05, "rev-vdW-DF2": 0.9}, {"member": "5 atoms", "note": "Its own record lists doubts.", "r²SCAN+rVV10": 1.07, "PBEsol": 1.09, "rev-vdW-DF2": 0.95}, {"member": "6 atoms", "note": "Its own record lists doubts.", "r²SCAN+rVV10": 0.94, "PBEsol": 0.96, "rev-vdW-DF2": 0.82}], "agreement": {"margin": 0.04, "all methods": {"on_each_member's_sign": {"agree": 5, "disagree": 0}, "on_each_pair's_order": {"agree": 9, "disagree": 0, "too_close_to_tell": 1}}, "PBEsol against r²SCAN+rVV10": {"on_each_member's_sign": {"agree": 5, "disagree": 0}, "on_each_pair's_order": {"agree": 9, "disagree": 0, "too_close_to_tell": 1}, "mean_difference": 0.038, "mean_absolute_difference_as_percent_of_the_mean_size": 3.5, "mean_absolute_difference_in_changes_between_members_as_percent_of_their_mean_size": 16.5}, "rev-vdW-DF2 against r²SCAN+rVV10": {"on_each_member's_sign": {"agree": 5, "disagree": 0}, "on_each_pair's_order": {"agree": 10, "disagree": 0}, "mean_difference": -0.128, "mean_absolute_difference_as_percent_of_the_mean_size": 11.7, "mean_absolute_difference_in_changes_between_members_as_percent_of_their_mean_size": 8.2}}}]}